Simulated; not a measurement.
{"formula": "Sc3Ni2Al", "space_group": "Fd-3m", "property": "magnetic ground state among collinear orders", "method": {"name": "r²SCAN", "program": "dft", "known_error": "On metals of V to Ni other than oxides and halides in our tests, it told rightly whether a magnet has a net moment or is an antiferromagnet in 82 of 96, made strong magnets' net moments 14% too large on average, and gave moments to 13 of 22 that have no magnetic order. Its competing phases and elements may have used any of our builds. Put on one zero, their energies agreed within 0.13 meV per atom in nine of ten, but about one magnetic run in fifty ended in another state."}, "caution": "Some of these results are doubtful; see the notes after them.", "values": {"magnetic_order": "none", "kind_of_order_is_decided_in_this_method": true, "net_moment_μB_per_formula_unit": 0.0}, "structure": {"origin_choice": 2, "cell": {"a": 11.719}, "sites": [["Sc", "48f", 0.4293, 0.125, 0.125], ["Ni", "32e", 0.2064, 0.2064, 0.2064], ["Al", "16c", 0, 0, 0]], "relaxed_in": "r²SCAN", "starting_structure": "a guess, made by putting other elements into another crystal's structure, and relaxing or resizing it with learned potentials"}, "ground_state": {"method": "r²SCAN", "program": "dft", "energy_above_hull_meV_per_atom": 5}, "notes_on_the_results": {"notes": ["Learned potentials relaxed some other structures of this formula and put them higher, and DFT didn't calculate them, so one may still be lower.", "No lower state came from starting with parallel or opposed spins."]}}